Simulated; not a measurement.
{"material": "P-3m1 Ag₂F(10-10) on P4mm BaTiO₃(100)", "family": "metals on semiconductors and insulators", "design": {"substrate": "BaTiO3", "film": "Ag2F", "fit": 1}, "method": "One abrupt interface between two stoichiometric slabs in vacuum, at 0 K, with the film strained to the substrate. Indices are on the axes of each space group's standard setting. Each crystal was relaxed beforehand in r²SCAN+rVV10 in VASP. The learned potential PET-MAD ranked its faces and endings, and with D3 chose the arrangement, and but for magnetic metals and some other magnets set the film's thinning and inner displacements and each slab's far face, which DFT holds as they are. r²SCAN+rVV10 in our DFT code (PAW, 480 eV, dipole correction) relaxed up to 6 Å on each side of the interface, and the same atoms of each slab alone, for up to three pairs of endings. The values are those of the pair with the highest work of separation less the cost of its two cuts, which is the potential's less what the bare slabs gain in DFT. Band edges are those of the unstrained bulk crystals in HSE06, plus any spin–orbit shift from r²SCAN in VASP, lined up by the atoms' potentials in each slab's middle, and followed to the interface along any field there.", "check_against_measurements": {"summary": "The barriers were compared with published measurements on 249 pairs, whatever face was measured and with a pair's two barriers related by its measured gap, and were 0.45 eV off for electrons and 0.53 for holes (root mean square), with the largest misses on wide gaps. Their differences between two substrates under one metal beat predicting none, though for electrons only narrowly without the gaps of over 5 eV, but those between two metals on one substrate didn't: they were 0.44 eV off against 0.38, though 70% of those measured at 0.2 eV or more had the right sign. The works were compared with those of 62 pairs, mostly from liquid drops on ceramics or glass and then raised by 28% (the median by which the solid metals' calculated surface energies exceed their liquids' measured surface tensions), and were 0.76 J/m² too high on average, most of all on nitrides, SiC and diamond, and their differences were worse than predicting none (1.04 against 0.54 J/m²). The dipole is unchecked. Where two metals' barriers were calculated to differ by 0.65 eV or more, the measured difference was typically a third of that, so a ranking of metals is the calculation's, and may not hold in real contacts. The 25 electron barriers that were calculated at 0.6 eV or less, with 1.5 eV or more for holes, were 0.5 eV too low on average. About a fifth of the library was added after this comparison: most of its magnets, ordered alloys and semimetals, every crystal of over 24 atoms, and those with Pr, Nd or a noble gas. Eleven electron barriers with those metals, seven of them Cr's, were then 0.77 eV off, or 0.43 without Cr on BN, which was 2.2 eV too low. Three more were stopped unfinished.", "properties": {"electron barrier": {"bar": "missed, with an error in a change of substrate of 0.63 eV, against a bar of 0.40 and 1.31 for predicting no change", "least_change_taken_as_resolved": "0.65 eV"}, "hole barrier": {"bar": "missed, with an error in a change of substrate of 0.80 eV, against a bar of 0.40 and 1.71 for predicting no change", "least_change_taken_as_resolved": "0.8 eV"}}, "failed": {"a barrier's change between two metals on one substrate": "an error of 0.44 eV, against a bar of 0.40 and 0.38 for predicting no change", "work of separation": "an error in a change of 1.04 J/m², against a bar of 0.45 and 0.54 for predicting no change"}}, "known_limit": "Against measurements of liquid metals on crystals with a gap, this method's works of separation did worse than predicting no change. They are those of ideal, clean faces, and can be many times the measured ones, above all on diamond, SiC and nitrides.", "warnings": ["Nothing tests how far the two crystals would react in time, or whether this interface could be grown. Other faces, endings or oxygen contents can give very different values."], "substrate": {"formula": "BaTiO3", "space_group": "P4mm", "lattice_lengths_A": [3.976, 3.976, 4.038], "face": "(100)", "cells_in_the_ending": 1, "outer_planes_before_relaxing": "TiO₂, BaO at 2.0 Å", "on_the_relaxed_bare_face": "each element's outermost atom lies at a depth of 0.0 Å for O, 0.1 Å for Ti and 1.9 Å for Ba", "hse06_gap_eV": 3.28, "r2scan_rvv10_gap_without_spin_orbit_coupling_eV": 2.21, "spin_orbit_coupling_included": true, "bare_ionisation_energy_eV": 7.46, "bare_electron_affinity_eV": 4.17}, "film": {"formula": "Ag2F", "space_group": "P-3m1", "lattice_lengths_A": [2.97, 2.97, 5.714], "face": "(10-10)", "cells_in_the_ending": 1, "outer_planes_before_relaxing": "Ag, F at 0.9 Å, Ag at 1.7 Å, Ag at 2.6 Å", "on_the_relaxed_bare_face": "each element's outermost atom lies at a depth of 0.0 Å for F and 0.3 Å for Ag", "note": "The lattice lengths are the unstrained crystal's, and the bare levels the strained film's.", "bare_work_function_eV": 5.07}, "fit": "2 cells of Ag₂F(10-10) on 2 of BaTiO₃(100), with [0001] along [011], in 32.1 Å² and 80 atoms; the film is strained by −0.7% and −4.7% in the plane and +3.6% along its normal", "values": {"electron_barrier_eV": 0.59, "hole_barrier_eV": 2.69, "work_of_separation_J_per_m2": 1.42, "shortest_distance_across_A": 1.95, "interface_dipole_eV": 0.31}, "standard_errors": {}, "definitions": {"electron_barrier_eV": "The substrate's conduction edge less the Fermi level.", "hole_barrier_eV": "The Fermi level less the substrate's valence edge.", "work_of_separation_J_per_m2": "The energy to part the interface into two relaxed slabs, with the film still strained.", "shortest_distance_across_A": "The shortest distance between an atom of the substrate and one of the film.", "interface_dipole_eV": "How far joining raises the film's levels against the substrate's, from where a common vacuum level puts them."}, "search": ["the learned potential PET-MAD, with D3's dispersion, relaxed 32 placings of 2 pairs of endings, and has a work of separation of 1.43 J/m² for this one", "BaTiO₃ ends, before relaxing and in one cell of its face, in TiO₂, BaO at 2.0 Å", "Ag₂F ends, before relaxing and in one cell of its face, in Ag, F at 0.9 Å, Ag at 1.7 Å, Ag at 2.6 Å"], "other_endings": ["in the same DFT with BaTiO₃ ending in BaO, TiO₂ at 2.0 Å, which ranks 0.28 J/m² behind: electron barrier 2.14 eV, hole barrier 1.14 eV, dipole +2.39 eV and work of separation 1.12 J/m², with a bare ionisation energy of 3.83 eV for BaTiO₃ and Ag–O nearest across (its joined cell's furthest atom, of F, moved 1.00 Å; less sure, for a field in a slab)"], "bonding": "shortest distance across 1.95 Å (F–Ti, the film's atom first); contacts within 1.17 times their covalent radii and 0.7 Å of both atoms' shortest: F–Ti 3.1 per nm² at 1.95 Å, Ag–O 6.2 per nm² at 2.26–2.27 Å, Ag–Ti 3.1 per nm² at 2.90 Å", "structure": {"cell_A": [[3.976, 4.038, 0.0], [-3.976, 4.038, 0.0], [0.0, 0.0, 46.08]], "symbols": "Ba O Ti O O Ba O Ti O O Ba O Ti O O Ba O Ti O O Ba O Ti O O Ba O Ti O O Ba O Ti O O Ba O Ti O O Ba O Ti O O Ba O Ti O O Ag F Ag Ag F Ag Ag F Ag Ag F Ag Ag F Ag Ag F Ag Ag F Ag Ag F Ag Ag F Ag Ag F Ag", "substrate_atoms": 50, "positions_from_the_learned_potential_A": [[0.01, 0.02, 7.06], [-2.0, 6.01, 7.02], [2.0, 2.07, 8.91], [1.99, 3.97, 8.92], [-0.01, 1.98, 8.93], [0.0, 0.01, 10.97], [-1.99, 6.01, 10.96], [1.99, 2.09, 12.93], [1.99, 3.95, 12.93], [-0.0, 1.97, 12.93], [-0.0, 0.01, 14.91], [-1.99, 6.01, 14.91], [1.99, 2.09, 16.9], [1.99, 3.95, 16.9], [-0.0, 1.97, 16.9], [-0.0, 0.01, 18.89], [-1.99, 6.01, 18.89], [1.93, 2.11, 20.89], [2.01, 3.95, 20.88], [0.04, 1.97, 20.88], [0.01, 0.03, 22.91], [-1.98, 6.02, 22.89], [1.96, 2.18, 24.88], [2.03, 3.99, 24.84], [0.11, 1.92, 24.92], [0.01, 4.06, 7.06], [1.98, 6.01, 7.02], [-1.97, 2.07, 8.91], [-1.99, 3.97, 8.92], [-0.01, 6.02, 8.93], [0.0, 4.05, 10.97], [1.99, 6.01, 10.96], [-1.99, 2.09, 12.93], [-1.99, 3.95, 12.93], [-0.0, 6.01, 12.93], [-0.0, 4.05, 14.91], [1.99, 6.01, 14.91], [-1.99, 2.09, 16.9], [-1.99, 3.95, 16.9], [-0.0, 6.01, 16.9], [-0.0, 4.05, 18.89], [1.99, 6.01, 18.89], [-2.06, 2.09, 20.83], [-1.97, 3.93, 20.88], [0.05, 6.0, 20.89], [-0.06, 4.02, 22.91], [2.03, 5.99, 22.84], [1.85, 6.04, 24.69], [-1.94, 3.82, 24.88], [0.05, 5.98, 24.77], [-0.02, 5.51, 38.86], [-2.29, 5.25, 39.06], [-2.26, 3.26, 37.79], [1.3, 4.85, 36.47], [-1.03, 4.5, 36.0], [-3.1, 4.43, 34.85], [0.3, 5.87, 33.95], [-1.93, 5.67, 33.07], [-2.14, 3.42, 32.15], [1.24, 4.88, 31.26], [-0.95, 4.72, 30.27], [-3.21, 4.38, 29.55], [0.27, 5.91, 28.42], [0.16, 3.73, 27.76], [-2.07, 3.61, 27.12], [1.97, 3.49, 38.86], [-0.31, 3.23, 39.06], [-0.27, 1.24, 37.79], [-0.69, 6.87, 36.47], [0.96, 2.49, 36.0], [-1.12, 2.41, 34.85], [2.29, 3.86, 33.95], [0.06, 3.65, 33.07], [-0.18, 1.39, 32.18], [-0.74, 6.88, 31.31], [1.02, 2.61, 30.38], [-1.2, 2.39, 29.52], [2.21, 3.78, 28.68], [-1.72, 6.02, 26.8], [-0.33, 1.27, 27.03]], "relaxed_positions_A": [[0.01, 0.02, 7.06], [-2.0, 6.01, 7.02], [2.0, 2.07, 8.91], [1.99, 3.97, 8.92], [-0.01, 1.98, 8.93], [0.0, 0.01, 10.97], [-1.99, 6.01, 10.96], [1.99, 2.09, 12.93], [1.99, 3.95, 12.93], [0.0, 1.97, 12.93], [0.0, 0.01, 14.91], [-1.99, 6.01, 14.91], [1.99, 2.09, 16.9], [1.99, 3.95, 16.9], [0.0, 1.97, 16.9], [0.0, 0.01, 18.89], [-1.99, 6.01, 18.89], [1.93, 2.11, 20.9], [2.01, 3.95, 20.88], [0.04, 1.97, 20.87], [0.01, 0.03, 22.92], [-1.98, 6.02, 22.88], [1.97, 2.18, 24.88], [2.03, 3.98, 24.83], [0.1, 1.92, 24.91], [0.01, 4.06, 7.06], [1.98, 6.01, 7.02], [-1.97, 2.07, 8.91], [-1.99, 3.97, 8.92], [-0.01, 6.02, 8.93], [0.0, 4.05, 10.97], [1.99, 6.01, 10.96], [-1.99, 2.09, 12.93], [-1.99, 3.95, 12.93], [0.0, 6.01, 12.93], [0.0, 4.05, 14.91], [1.99, 6.01, 14.91], [-1.99, 2.09, 16.9], [-1.99, 3.95, 16.9], [0.0, 6.01, 16.9], [0.0, 4.05, 18.89], [1.99, 6.01, 18.89], [-2.05, 2.09, 20.83], [-1.97, 3.93, 20.88], [0.05, 6.0, 20.88], [-0.05, 4.02, 22.92], [2.03, 5.99, 22.85], [1.86, 6.05, 24.69], [-1.94, 3.83, 24.87], [0.05, 5.98, 24.77], [-0.02, 5.51, 38.88], [-2.29, 5.25, 39.09], [-2.26, 3.26, 37.82], [1.3, 4.85, 36.49], [-1.02, 4.5, 36.03], [-3.1, 4.43, 34.88], [0.3, 5.87, 33.97], [-1.92, 5.67, 33.1], [-2.16, 3.42, 32.18], [1.24, 4.88, 31.27], [-0.95, 4.73, 30.3], [-3.23, 4.38, 29.56], [0.26, 5.9, 28.4], [0.13, 3.71, 27.75], [-2.14, 3.62, 27.11], [1.97, 3.49, 38.88], [-0.3, 3.23, 39.09], [-0.27, 1.24, 37.82], [-0.68, 6.87, 36.49], [0.97, 2.48, 36.03], [-1.11, 2.41, 34.88], [2.29, 3.85, 33.97], [0.07, 3.65, 33.1], [-0.19, 1.38, 32.21], [-0.74, 6.88, 31.32], [1.02, 2.62, 30.41], [-1.22, 2.39, 29.53], [2.2, 3.77, 28.65], [-1.75, 6.0, 26.8], [-0.36, 1.3, 27.04]], "largest_force_eV_per_A": 0.013}, "run_times": ["structure search with the learned potential PET-MAD and D3 (80 atoms): 199 s on 16 vCPUs (Intel Xeon).", "r²SCAN+rVV10 potentials and edges of a bulk crystal in our DFT code (5 atoms): 7 s on 16 vCPUs (Intel Xeon).", "HSE06 band edges of a bulk crystal in our DFT code (5 atoms): 14 s on 16 vCPUs (Intel Xeon).", "r²SCAN+rVV10 relaxation of a slab in our DFT code, 5 runs (30 to 80 atoms): 43 to 700 s each on 16 vCPUs (AMD EPYC, Intel Xeon).", "r²SCAN+rVV10 single point of a slab in our DFT code, 5 runs (30 to 80 atoms): 33 to 308 s each on 16 vCPUs (AMD EPYC, Intel Xeon)."]}